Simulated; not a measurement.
{"formula": "GdSc2Se4", "space_group": "P2/m", "property": "magnetic ground state among collinear orders", "method": {"name": "r²SCAN+rVV10", "program": "dft", "known_error": "On compounds whose moments are Gd's in our tests, it told rightly whether a magnet has a net moment or is an antiferromagnet in 74 of 88, and gave a net moment to 14 of the 68 antiferromagnets. Its competing phases and elements may have used any of our builds. Put on one zero, their energies agreed within 0.13 meV per atom in nine of ten, but about one magnetic run in fifty ended in another state."}, "notes": ["The moments are spins alone, and a site's is that within a sphere whose radius is about 0.4 of its atom's shortest bond.", "A label such as Sc2 counts that element's sites, in the structure's order."], "caution": "Some of these results are doubtful; see the notes after them.", "structure": {"cell": {"a": 6.653, "b": 3.909, "c": 6.911, "beta": 108.04}, "sites": [["Gd", "1a", 0, 0, 0], ["Sc", "1f", 0, 0.5, 0.5], ["Sc", "1g", 0.5, 0, 0.5], ["Se", "2m", 0.2457, 0, 0.7317], ["Se", "2n", 0.2634, 0.5, 0.2614]], "relaxed_in": "r²SCAN+rVV10", "starting_structure": "a guess, made by putting other elements into another crystal's structure, and relaxing or resizing it with learned potentials"}, "values": {"magnetic_order": "antiferromagnetic", "kind_of_order_is_decided_in_this_method": false, "net_moment_μB_per_formula_unit": 0.0, "site_moments_μB": {"Gd": [7.0, -7.0], "Sc2": [0.03, -0.03]}, "list_of_orders": [{"order": "the ground state's order (spins opposed in none of the Gd–Gd pairs at 3.91 Å, all at 6.65 Å and all at 6.91 Å)", "energy_meV_per_magnetic_atom": -2.7}, {"order": "spins opposed in none of the Gd–Gd pairs at 3.91 Å, all at 6.65 Å and none at 6.91 Å", "energy_meV_per_magnetic_atom": -2.3}, {"order": "spins opposed in all of the Gd–Gd pairs at 3.91 Å, none at 6.65 Å and none at 6.91 Å", "energy_meV_per_magnetic_atom": -1.7}, {"order": "spins opposed in all of the Gd–Gd pairs at 3.91 Å, all at 6.65 Å and all at 6.91 Å", "energy_meV_per_magnetic_atom": -1.6}, {"order": "parallel spins", "energy_meV_per_magnetic_atom": 0}]}, "ground_state": {"method": "r²SCAN+rVV10", "program": "dft", "energy_above_hull_meV_per_atom": 6}, "notes_on_the_results": {"notes": ["By their coarse meshes of k-points, the list's energies can be several meV off.", "The magnetic order is undecided, since the lowest states are too close to rank with confidence. One of them has a net moment of 7.0 μB per formula unit, and the values are for another. Spins are parallel out to 3.91 Å, and opposed in all of the Gd–Gd pairs at 6.65 Å and in all at 6.91 Å. The spins form alternating (1 0 −1) layers, 5.5 Å apart.", "This is the lowest state found from eight collinear starts. The list's distances and energies, per Gd, are from rougher runs with fewer k-points, on the structure relaxed from parallel spins. With the full k-points, and relaxed only where that promised a gain, this state lies 1.6 meV per Gd below parallel spins. Relaxing this order promised next to no gain, so its structure is the one to which the parallel start relaxed. The list leaves out further states, from −0.4 up.", "r²SCAN+rVV10 can choose the wrong magnetic order in a metal."]}}